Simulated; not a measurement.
{"reaction": "ScBr3 + H2O2 → Sc(OOH)Br2 + HBr", "what": "Protolysis in the gas: the OOH of H2O2 takes the place of Br on Sc, and that leaves with its H.", "about": "One reaction of two uncharged molecules in the gas. The first is a precursor for atomic layer or chemical vapour deposition, a fragment of one or the product of its earlier exchanges, and the other a co-reactant, etchant, by-product or radical that it may meet. Such reactions run where doses overlap, and are only analogues of those on a surface. The reaction was listed by rule, so the same pair may react faster in another way, and its molecules may never have been made. Each is taken as a monomer, though some, such as BH3 and many of Al's, dimerise. Formulas show which atoms are joined, and no multiple bonds.", "method": {"program": "PySCF 2.15.1, in Gaussian basis sets with density fitting. Elements beyond Kr have scalar-relativistic core potentials, and lighter ones no relativity.", "search": "The learned potential OrbMol-v2 searched each molecule's shapes, conformers and spins. It sought the path from random guesses with the bonds half made, and by drawing the free molecules together, and followed each saddle down on both sides. Isomers of one complex are taken to interconvert freely.", "structures": "The lowest few forms of each molecule and the lowest path's saddles were relaxed in ωB97X-D3(BJ), in def2-TZVP with def2-SVP on C and H. So were that path's intermediates, and the reactants' complex and the deepest one where the potential binds them by over 34 kJ/mol, in one whole spin. That functional also gave the harmonic vibrations (by finite differences), the dipoles, the Mayer bond orders and the Hirshfeld charges, whose free atoms are spherical, spin-restricted Hartree–Fock ones.", "energies": "Single points on those structures in def2-TZVPD, with no counterpoise correction. ωB97M-V is the main method, and each molecule has the spin that is lowest in it. Open shells are unrestricted, and so is a singlet saddle, pair's complex or molecule with a partly filled d shell, where ωB97X-D3(BJ) finds that lower. Those states were tested for stability only in that functional, from which the others start. The d⁰ molecules of Cr, Ru and Os were tested too, unless a doubt says otherwise, but are taken as open shells only where all four functionals prefer that by 8 kJ/mol or more, since exact exchange favours it. Other singlet molecules are restricted and untested. r²SCAN has no exact exchange, and usually puts barriers too low. Spin–orbit coupling is left out, but for the levels of free O, OH and halogen atoms, which are from separate first-order PBE0 runs in our DFT code.", "CCSD(T)": "On restricted Hartree–Fock orbitals with a frozen core, in def2-TZVPP, plus MP2's change on going to def2-QZVPP. It isn't extrapolated to a complete basis. Transition metals' outer s and p shells, and the d shells of Ga to Br and In to I, are correlated in these valence bases with no counterpoise correction, which overbinds their saddles and complexes (by up to 26 kJ/mol, or 39%, in a few tests in MP2).", "thermal_terms": "Ideal gases at 1 bar, of rigid rotors with unscaled harmonic vibrations, each in one conformer. The entropy of modes under about 100 cm⁻¹ is damped by Grimme's formula. All the methods share these terms.", "rates": "Transition-state theory from the free reactants over each saddle, with Eckart's tunnelling. That is in series with their meeting, as hard spheres 5 Å across, and with the products' parting, by detailed balance with such a meeting (or for a single product, with its falling apart at kT/h). They're forward rates, in the limit of high pressure, with any complex in a steady state. An error of 10 kJ/mol changes one eightfold at 300 °C. The shared entropies' error can be tenfold too, and isn't in the spread."}, "known_errors": ["Against measurements on small molecules, ωB97M-V missed three of our five marks. Its reaction enthalpies are off by 7 kJ/mol on average (8%) in 27 cases with no transition metal, which passed, and by 20 (24%) in 14 with one, which missed. Its 16 rates of abstraction are off threefold on average, which passed. Its 12 other rates are off twentyfold, and their changes between like cases by 106%, which missed. The worst are its only two of transition metals: Ti(NMe2)4 with NH3 is ten million times too slow, for no known reason, and Fe(CO)4 with H2, which changes spin, 20,000 times too fast. Its 20 activation energies are off by 7 kJ/mol (42%), which missed. In that order CCSD(T), which lacks that Ti case, is off by 6%, 16%, elevenfold, eightfold and 21%. Four more cases have no calculated rate. Nearly all the rates are of silanes and germanes, and none is of Mo, W, Ru, Rh or Ir, nor of an exchange between centres, a silylation, an addition to an oxo or a transfer of O.", "In 47 random cases with a rate, most of them small, a separate search from other random starts gave one over ten times higher in 1 (2%), by 300,000 times, and over ten times lower in 2.", "DFT refines only the potential's lowest saddle for a stage, unless that fails. "], "molecules": {"ScBr3": {"spin": "singlet", "reacting_bonds": ["Sc–Br 2.41 Å, order 1.12"], "charges_e": ["Sc +0.59"], "dipole_D": 0.01, "symmetry_number": 6}, "H2O2": {"spin": "singlet", "reacting_bonds": ["H–O 0.97 Å, order 0.98"], "dipole_D": 1.85, "symmetry_number": 2}, "Sc(OOH)Br2": {"spin": "singlet", "reacting_bonds": ["Sc–O 1.94 Å, order 0.81; summed over that group's 2 donor atoms, 1.24"], "charges_e": ["Sc +0.61"], "dipole_D": 2.72, "symmetry_number": 1}, "HBr": {"spin": "singlet", "reacting_bonds": ["H–Br 1.42 Å, order 0.99"], "dipole_D": 0.95, "symmetry_number": 1}}, "reaction_enthalpy_at_298_K_kJ_mol": {"ωB97M-V": -19.8, "PW6B95-D3(BJ)": -14.8, "PBE0-D3(BJ)": -11.6, "r²SCAN-D4": -23.0, "CCSD(T)": -19.8, "range": "11.4 kJ/mol, 64% of their mean size", "signs": "agree"}, "of_which_zero_point_kJ_mol": -9.7, "reaction_entropy_at_298_K_J_mol_K": -6.6, "ωB97M-V_reaction_free_energy_at_1_bar_kJ_mol": {"100 °C": -17.4, "200 °C": -17.0, "300 °C": -16.8, "400 °C": -16.7}, "paths": [{"whole_spin": "singlet", "tries": 72, "path": "The lowest found. A lower one may exist.", "stages": [{"no_barrier": "On the potential the free products can fall together into the reactants' complex with no barrier. ωB97X-D3(BJ) single points at 19 places on that approach, from +0 to -124 kJ/mol over those molecules in their lowest spins, show none over 4 kJ/mol, though one between two of them wouldn't show, and that functional and basis tend to bind more than ωB97M-V does."}], "lowest_complexes_found": [{"what": "the reactants' complex", "enthalpy_over_the_free_reactants_at_298_K_kJ_mol": {"ωB97M-V": -115.2, "PW6B95-D3(BJ)": -109.4, "PBE0-D3(BJ)": -113.1, "r²SCAN-D4": -116.2, "range": "6.8 kJ/mol, 6% of their mean size", "signs": "agree"}, "entropy_at_298_K_J_mol_K": -146.1, "parting": ["Sc–Br 2.46 Å, order 0.95", "H–O 0.99 Å, order 0.92"], "forming": ["Sc–O 2.18 Å, order 0.34; summed over that group's 2 donor atoms, 0.39", "H–Br 2.44 Å, order 0.09"], "charge_on_the_first_reactants_atoms_e": -0.21}]}], "rates": {"no_saddle": "The methods enter only by the reaction's free energy, so their agreement says nothing of the rate's error.", "°C": [100, 200, 300, 400], "log10_rate_constant_cm3_per_molecule_and_s": {"ωB97M-V": [-9.4, -9.4, -9.3, -9.3], "PW6B95-D3(BJ)": [-9.4, -9.4, -9.4, -9.3], "PBE0-D3(BJ)": [-9.4, -9.4, -9.4, -9.4], "r²SCAN-D4": [-9.4, -9.3, -9.3, -9.3], "CCSD(T)": [-9.4, -9.4, -9.3, -9.3], "range": [0.0, 0.1, 0.1, 0.1]}, "ωB97M-V_log10_chance_per_collision": [0.0, 0.0, 0.0, 0.0], "ωB97M-V_limited_at_300_°C_by": "the reactants' meeting, so this is only a ceiling, and the need to line up can make the real rate far lower"}, "run_times": ["search over shapes, conformers and spins, with the learned potential OrbMol-v2, 4 runs (2 to 6 atoms): 14 to 18 s each on 4 vCPUs (AMD EPYC, Intel Xeon).", "ωB97X-D3(BJ) relaxations and vibrations, and single points in four functionals, in PySCF, 2 runs (4 to 6 atoms): 132 to 242 s each on 8 vCPUs (AMD EPYC).", "ωB97X-D3(BJ) relaxations and vibrations, and single points in four functionals, in PySCF, 2 runs (2 to 4 atoms): 10 to 23 s each on 4 vCPUs (AMD EPYC).", "search for a reaction's path, with the learned potential OrbMol-v2 (8 atoms): 107 s on 16 vCPUs (Intel Xeon).", "ωB97X-D3(BJ) single points along a path, in PySCF (8 atoms): 362 s on 8 vCPUs (AMD EPYC).", "ωB97X-D3(BJ) relaxation of a complex, its vibrations, and single points in four functionals, in PySCF (8 atoms): 816 s on 8 vCPUs (AMD EPYC).", "CCSD(T) in a triple-zeta basis, and MP2 in that and a quadruple-zeta one, in PySCF (4 atoms): 346 s on 8 vCPUs (AMD EPYC).", "CCSD(T) in a triple-zeta basis, and MP2 in that and a quadruple-zeta one, in PySCF, 2 runs (2 to 4 atoms): 6 to 10 s each on 4 vCPUs (AMD EPYC).", "CCSD(T) in a triple-zeta basis, and MP2 in that and a quadruple-zeta one, in PySCF (6 atoms): 402 s on 16 vCPUs (AMD EPYC)."]}